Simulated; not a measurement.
{"formula": "AgTeOF3", "space_group": "P4_2/n", "property": "elastic stiffness", "method": {"name": "r²SCAN, from the stresses under strains of about 1% with the atoms relaxed, at 0 K", "program": "dft", "known_error": "In our tests of r²SCAN on semiconductors and insulators without moments, the bulk modulus was typically 6% from the measured one (167 crystals), and the shear modulus 4%, mostly too high (57)."}, "notes": ["The constants are the independent ones, in Voigt's notation, with x along a and y in the plane of a and b.", "The first three moduli are a polycrystal's, as Hill's means of Reuss's and Voigt's bounds, and they give the sound speeds and the Debye temperature. The hydrostatic bulk modulus is a single crystal's, in the limit of zero pressure. The minimum conductivity is Cahill's estimate of what vibrations alone would carry in the same solid fully disordered, at high temperature, and isn't the crystal's.", "An elastically stable crystal can still have unstable vibrations.", "The values leave out spin–orbit coupling.", "The remaining notes are on the crystal's structure and ground state.", "r²SCAN puts Cu's and Ag's filled d levels too high, so such a compound's gap is typically 1 to 2 eV too narrow, and can close."], "structure": {"origin_choice": 2, "cell": {"a": 9.898, "c": 7.254}, "sites": [["Ag", "2a", 0.25, 0.25, 0.25], ["Ag", "2b", 0.25, 0.25, 0.75], ["Ag", "4c", 0, 0, 0], ["Te", "8g", 0.0942, 0.6224, 0.0432], ["O", "8g", 0.0043, 0.0319, 0.6649], ["F", "8g", 0.0103, 0.2345, 0.3761], ["F", "8g", 0.0779, 0.2516, 0.9795], ["F", "8g", 0.1105, 0.6892, 0.3061]], "relaxed_in": "r²SCAN", "starting_structure": "a guess, made by putting other elements into another crystal's structure, and relaxing or resizing it with learned potentials"}, "values": {"bulk_modulus_GPa": 40.8, "shear_modulus_GPa": 12.7, "young_modulus_GPa": 34.4, "poisson_ratio": 0.36, "elastically_stable": true, "elastic_constants_GPa": {"C11": 54.2, "C12": 25.3, "C13": 37.3, "C33": 70.6, "C44": 13.9, "C66": 10.4, "C16": -2.3}, "density_g_per_cm3": 5.77, "hydrostatic_bulk_modulus_GPa": 39.6, "bulk_modulus_bounds_GPa": [39.6, 42.1], "shear_modulus_bounds_GPa": [12.4, 12.9], "universal_anisotropy_index": 0.28, "bulk_over_shear_modulus": 3.23, "young_moduli_along_x_y_z_GPa": [32.9, 32.9, 35.6], "linear_compressibilities_along_x_y_z_per_TPa": [11.8, 11.8, 1.73], "longitudinal_sound_speed_km_per_s": 3.16, "transverse_sound_speed_km_per_s": 1.48, "mean_sound_speed_km_per_s": 1.67, "debye_temperature_K": 202, "minimum_lattice_thermal_conductivity_W_per_m_K": 0.57}, "ground_state": {"method": "r²SCAN", "program": "dft", "energy_above_hull_meV_per_atom": 0, "magnetic_order": "none"}, "run_times": {"this_property": ["r²SCAN relaxation in a fixed cell for the elastic constants, 5 runs (48 atoms, 36 k-points): from 22 s (1 step) to 2.4 min (7 steps) on 16 vCPUs (Intel Xeon), summing to 7.3 min."]}}